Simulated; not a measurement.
{"material": "P4/mmm FePt(001) on P-3m1 La₂O₂S(01-11)", "family": "metals on semiconductors and insulators", "design": {"substrate": "La2O2S", "film": "FePt", "fit": 1}, "method": "One abrupt interface between two stoichiometric slabs in vacuum, at 0 K, with the film strained to the substrate. Indices are on the axes of each space group's standard setting. Each crystal was relaxed beforehand in r²SCAN+rVV10 in VASP. The learned potential PET-MAD ranked its faces and endings, and with D3 chose the arrangement, and but for magnetic metals and some other magnets set the film's thinning and inner displacements and each slab's far face, which DFT holds as they are. r²SCAN+rVV10 in our DFT code (PAW, 480 eV, dipole correction) relaxed up to 6 Å on each side of the interface, and the same atoms of each slab alone, for up to three pairs of endings. The values are those of the pair with the highest work of separation less the cost of its two cuts, which is the potential's less what the bare slabs gain in DFT. Band edges are those of the unstrained bulk crystals in HSE06, plus any spin–orbit shift from r²SCAN in VASP, lined up by the atoms' potentials in each slab's middle, and followed to the interface along any field there.", "check_against_measurements": {"summary": "The barriers were compared with published measurements on 249 pairs, whatever face was measured and with a pair's two barriers related by its measured gap, and were 0.45 eV off for electrons and 0.53 for holes (root mean square), with the largest misses on wide gaps. Their differences between two substrates under one metal beat predicting none, though for electrons only narrowly without the gaps of over 5 eV, but those between two metals on one substrate didn't: they were 0.44 eV off against 0.38, though 70% of those measured at 0.2 eV or more had the right sign. The works were compared with those of 62 pairs, mostly from liquid drops on ceramics or glass and then raised by 28% (the median by which the solid metals' calculated surface energies exceed their liquids' measured surface tensions), and were 0.76 J/m² too high on average, most of all on nitrides, SiC and diamond, and their differences were worse than predicting none (1.04 against 0.54 J/m²). The dipole is unchecked. Where two metals' barriers were calculated to differ by 0.65 eV or more, the measured difference was typically a third of that, so a ranking of metals is the calculation's, and may not hold in real contacts. The 25 electron barriers that were calculated at 0.6 eV or less, with 1.5 eV or more for holes, were 0.5 eV too low on average. About a fifth of the library was added after this comparison: most of its magnets, ordered alloys and semimetals, every crystal of over 24 atoms, and those with Pr, Nd or a noble gas. Eleven electron barriers with those metals, seven of them Cr's, were then 0.77 eV off, or 0.43 without Cr on BN, which was 2.2 eV too low. Three more were stopped unfinished.", "properties": {"electron barrier": {"bar": "missed, with an error in a change of substrate of 0.63 eV, against a bar of 0.40 and 1.31 for predicting no change", "least_change_taken_as_resolved": "0.65 eV"}, "hole barrier": {"bar": "missed, with an error in a change of substrate of 0.80 eV, against a bar of 0.40 and 1.71 for predicting no change", "least_change_taken_as_resolved": "0.8 eV"}}, "failed": {"a barrier's change between two metals on one substrate": "an error of 0.44 eV, against a bar of 0.40 and 0.38 for predicting no change", "work of separation": "an error in a change of 1.04 J/m², against a bar of 0.45 and 0.54 for predicting no change"}}, "known_limit": "Against measurements of liquid metals on crystals with a gap, this method's works of separation did worse than predicting no change. They are those of ideal, clean faces, and can be many times the measured ones, above all on diamond, SiC and nitrides.", "warnings": ["Nothing tests how far the two crystals would react in time, or whether this interface could be grown. Other faces, endings or oxygen contents can give very different values."], "caution": "Some of these results are doubtful; see the notes after them.", "substrate": {"formula": "La2O2S", "space_group": "P-3m1", "lattice_lengths_A": [4.042, 4.042, 6.931], "face": "(01-11)", "cells_in_the_ending": 1, "outer_planes_before_relaxing": "O, LaS at 0.8 Å, La at 1.1 Å, O at 1.8 Å", "on_the_relaxed_bare_face": "each element's outermost atom lies at a depth of 0.0 Å for O, 0.5 Å for La and 0.6 Å for S", "hse06_gap_eV": 4.08, "r2scan_rvv10_gap_without_spin_orbit_coupling_eV": 3.34, "spin_orbit_coupling_included": true, "bare_ionisation_energy_eV": 5.67, "bare_electron_affinity_eV": 1.58}, "film": {"formula": "FePt", "space_group": "P4/mmm", "lattice_lengths_A": [2.727, 2.727, 3.709], "face": "(001)", "cells_in_the_ending": 1, "outer_planes_before_relaxing": "Fe, Pt at 1.9 Å", "on_the_relaxed_bare_face": "each element's outermost atom lies at a depth of 0.0 Å for Fe and 1.7 Å for Pt", "note": "The lattice lengths are the unstrained crystal's, and the bare levels the strained film's.", "bare_work_function_eV": 4.25}, "fit": "8 cells of FePt(001) on 2 of La₂O₂S(01-11), with [110] along [2-1-10], in 62.8 Å² and 124 atoms; the film is strained by +4.8% and +0.7% in the plane and −3.0% along its normal", "values": {"electron_barrier_eV": 1.0, "hole_barrier_eV": 3.08, "work_of_separation_J_per_m2": 1.35, "shortest_distance_across_A": 2.02, "interface_dipole_eV": 1.66}, "standard_errors": {}, "definitions": {"electron_barrier_eV": "The substrate's conduction edge less the Fermi level.", "hole_barrier_eV": "The Fermi level less the substrate's valence edge.", "work_of_separation_J_per_m2": "The energy to part the interface into two relaxed slabs, with the film still strained.", "shortest_distance_across_A": "The shortest distance between an atom of the substrate and one of the film.", "interface_dipole_eV": "How far joining raises the film's levels against the substrate's, from where a common vacuum level puts them."}, "search": ["the learned potential PET-MAD, with D3's dispersion, relaxed 32 placings of 2 pairs of endings, and has a work of separation of 2.06 J/m² for this one", "La₂O₂S ends, before relaxing and in one cell of its face, in O, LaS at 0.8 Å, La at 1.1 Å, O at 1.8 Å", "FePt ends, before relaxing and in one cell of its face, in Fe, Pt at 1.9 Å", "the potential has no spin, and was given Cr in place of Fe", "in the search, ferromagnetic FePt kept its bulk's structure throughout"], "other_endings": ["in the same DFT with FePt ending in Pt, Fe at 1.9 Å, which ranks 0.12 J/m² behind: electron barrier 1.92 eV, hole barrier 2.16 eV, dipole +1.66 eV and work of separation 1.24 J/m², with a bare work function of 5.16 eV for FePt and Pt–O nearest across (its joined cell's furthest atom, of Pt, moved 0.34 Å; less sure, for an unsettled relaxation)"], "bonding": "shortest distance across 2.02 Å (Fe–O, the film's atom first); contacts within 1.17 times their covalent radii and 0.7 Å of both atoms' shortest: Fe–O 3.2 per nm² at 2.02–2.03 Å, Fe–S 3.2 per nm² at 2.38–2.63 Å, Fe–La 6.4 per nm² at 3.10–3.47 Å", "structure": {"cell_A": [[4.042, 0.0, 0.0], [0.0, 15.531, 0.0], [0.0, 0.0, 44.8]], "symbols": "O La S La O O La S La O O La S La O O La S La O O La S La O O La S La O O La S La O O La S La O O La S La O O La S La O O La S La O O La S La O Pt Fe Pt Fe Pt Fe Pt Fe Pt Fe Pt Fe Pt Fe Pt Fe Pt Fe Pt Fe Pt Fe Pt Fe Pt Fe Pt Fe Pt Fe Pt Fe Pt Fe Pt Fe Pt Fe Pt Fe Pt Fe Pt Fe Pt Fe Pt Fe Pt Fe Pt Fe Pt Fe Pt Fe Pt Fe Pt Fe Pt Fe Pt Fe", "substrate_atoms": 60, "positions_from_the_learned_potential_A": [[4.04, 3.5, 6.67], [2.02, 2.42, 7.21], [4.04, 0.06, 7.26], [4.04, 5.59, 7.62], [2.02, 4.56, 8.37], [2.02, 1.91, 9.54], [4.04, 0.81, 10.27], [4.04, 6.31, 10.48], [2.02, 4.05, 10.67], [0.0, 2.96, 11.38], [4.04, 0.32, 12.66], [0.0, 6.99, 13.42], [2.02, 4.73, 13.59], [4.04, 2.48, 13.75], [2.02, 1.38, 14.51], [4.04, 6.51, 15.79], [2.02, 5.42, 16.54], [0.0, 3.16, 16.71], [2.02, 0.9, 16.88], [2.02, 7.57, 17.63], [2.0, 4.95, 18.94], [4.02, 3.88, 19.65], [2.02, 1.59, 19.92], [1.99, 7.13, 19.94], [4.02, 6.1, 20.7], [3.99, 3.43, 22.04], [1.94, 2.4, 22.85], [0.76, 15.39, 24.11], [3.83, 5.61, 23.04], [1.94, 4.53, 24.08], [2.02, 11.27, 6.67], [4.04, 10.19, 7.21], [2.02, 7.83, 7.26], [2.02, 13.36, 7.62], [4.04, 12.32, 8.37], [4.04, 9.67, 9.54], [2.02, 8.57, 10.27], [2.02, 14.08, 10.48], [4.04, 11.81, 10.67], [2.02, 10.73, 11.38], [2.02, 8.09, 12.66], [2.02, 14.76, 13.42], [0.0, 12.5, 13.59], [2.02, 10.24, 13.75], [0.0, 9.15, 14.51], [2.02, 14.27, 15.79], [0.0, 13.18, 16.54], [2.02, 10.92, 16.71], [4.04, 8.66, 16.88], [0.0, 15.34, 17.63], [0.02, 12.73, 18.92], [2.03, 11.63, 19.63], [4.03, 9.36, 19.86], [0.04, 14.88, 19.92], [2.06, 13.86, 20.7], [2.03, 11.16, 21.98], [4.03, 10.06, 22.8], [1.88, 7.95, 23.59], [2.33, 13.25, 23.01], [0.05, 12.19, 24.07], [2.99, 1.64, 38.13], [0.97, 1.64, 36.33], [2.99, 1.64, 34.53], [0.97, 1.64, 32.73], [2.99, 1.64, 30.93], [0.97, 1.64, 29.13], [2.99, 1.64, 27.34], [0.97, 1.64, 25.54], [2.99, 5.52, 38.13], [0.97, 5.52, 36.33], [2.99, 5.52, 34.53], [0.97, 5.52, 32.73], [2.99, 5.52, 30.93], [0.97, 5.52, 29.13], [2.99, 5.52, 27.34], [0.97, 5.52, 25.54], [0.97, 3.58, 38.13], [2.99, 3.58, 36.33], [0.97, 3.58, 34.53], [2.99, 3.58, 32.73], [0.97, 3.58, 30.93], [2.99, 3.58, 29.13], [0.97, 3.58, 27.34], [2.99, 3.58, 25.54], [2.99, 9.4, 38.13], [0.97, 9.4, 36.33], [2.99, 9.4, 34.53], [0.97, 9.4, 32.73], [2.99, 9.4, 30.93], [0.97, 9.4, 29.13], [2.99, 9.4, 27.34], [0.97, 9.4, 25.54], [0.97, 7.46, 38.13], [2.99, 7.46, 36.33], [0.97, 7.46, 34.53], [2.99, 7.46, 32.73], [0.97, 7.46, 30.93], [2.99, 7.46, 29.13], [0.97, 7.46, 27.34], [2.99, 7.46, 25.54], [2.99, 13.29, 38.13], [0.97, 13.29, 36.33], [2.99, 13.29, 34.53], [0.97, 13.29, 32.73], [2.99, 13.29, 30.93], [0.97, 13.29, 29.13], [2.99, 13.29, 27.34], [0.97, 13.29, 25.54], [0.97, 11.35, 38.13], [2.99, 11.35, 36.33], [0.97, 11.35, 34.53], [2.99, 11.35, 32.73], [0.97, 11.35, 30.93], [2.99, 11.35, 29.13], [0.97, 11.35, 27.34], [2.99, 11.35, 25.54], [0.97, 15.23, 38.13], [2.99, 15.23, 36.33], [0.97, 15.23, 34.53], [2.99, 15.23, 32.73], [0.97, 15.23, 30.93], [2.99, 15.23, 29.13], [0.97, 15.23, 27.34], [2.99, 15.23, 25.54]], "relaxed_positions_A": [[4.04, 3.5, 6.67], [2.02, 2.42, 7.21], [4.04, 0.06, 7.26], [4.04, 5.59, 7.62], [2.02, 4.56, 8.37], [2.02, 1.91, 9.54], [4.04, 0.81, 10.27], [4.04, 6.31, 10.48], [2.02, 4.05, 10.67], [0.0, 2.96, 11.38], [4.04, 0.32, 12.66], [0.0, 6.99, 13.42], [2.02, 4.73, 13.59], [4.04, 2.48, 13.75], [2.02, 1.38, 14.51], [4.04, 6.51, 15.79], [2.02, 5.42, 16.54], [0.0, 3.16, 16.71], [2.02, 0.9, 16.88], [2.02, 7.57, 17.63], [2.01, 4.94, 18.92], [4.03, 3.84, 19.67], [2.01, 1.58, 19.86], [2.02, 7.1, 20.01], [4.05, 6.0, 20.76], [3.99, 3.39, 22.0], [1.95, 2.29, 22.82], [-0.1, 15.63, 23.1], [3.97, 5.5, 23.09], [1.95, 4.44, 23.92], [2.02, 11.27, 6.67], [4.04, 10.19, 7.21], [2.02, 7.83, 7.26], [2.02, 13.36, 7.62], [4.04, 12.32, 8.37], [4.04, 9.67, 9.54], [2.02, 8.57, 10.27], [2.02, 14.08, 10.48], [4.04, 11.81, 10.67], [2.02, 10.73, 11.38], [2.02, 8.09, 12.66], [2.02, 14.76, 13.42], [0.0, 12.5, 13.59], [2.02, 10.24, 13.75], [0.0, 9.15, 14.51], [2.02, 14.27, 15.79], [0.0, 13.18, 16.54], [2.02, 10.92, 16.71], [4.04, 8.66, 16.88], [0.0, 15.34, 17.63], [0.01, 12.7, 18.9], [2.04, 11.59, 19.66], [4.07, 9.34, 19.87], [0.0, 14.86, 19.99], [2.02, 13.78, 20.7], [2.13, 11.13, 22.03], [4.15, 10.09, 22.89], [2.08, 7.76, 22.98], [2.13, 13.32, 23.03], [0.1, 12.38, 23.66], [2.72, 1.27, 38.21], [0.7, 1.27, 36.41], [2.72, 1.27, 34.61], [0.7, 1.27, 32.82], [2.72, 1.27, 31.02], [0.71, 1.11, 29.22], [2.74, 1.26, 27.52], [0.72, 1.47, 25.71], [2.72, 5.15, 38.21], [0.7, 5.15, 36.41], [2.72, 5.15, 34.61], [0.7, 5.15, 32.82], [2.72, 5.15, 31.02], [0.77, 5.31, 29.15], [2.79, 5.14, 27.34], [0.96, 4.6, 25.69], [0.7, 3.21, 38.21], [2.72, 3.21, 36.41], [0.7, 3.21, 34.61], [2.72, 3.21, 32.82], [0.7, 3.21, 31.02], [2.73, 3.27, 29.28], [0.71, 3.18, 27.68], [2.88, 3.12, 25.7], [2.72, 9.03, 38.21], [0.7, 9.03, 36.41], [2.72, 9.03, 34.61], [0.7, 9.03, 32.82], [2.72, 9.03, 31.02], [0.65, 8.89, 29.25], [2.67, 8.96, 27.59], [0.53, 9.29, 25.85], [0.7, 7.09, 38.21], [2.72, 7.09, 36.41], [0.7, 7.09, 34.61], [2.72, 7.09, 32.82], [0.7, 7.09, 31.02], [2.72, 6.97, 29.2], [0.68, 7.01, 27.03], [2.46, 7.85, 25.33], [2.72, 12.91, 38.21], [0.7, 12.91, 36.41], [2.72, 12.91, 34.61], [0.7, 12.91, 32.82], [2.72, 12.91, 31.02], [0.69, 13.08, 29.18], [2.71, 12.96, 27.24], [0.7, 12.4, 25.59], [0.7, 10.97, 38.21], [2.72, 10.97, 36.41], [0.7, 10.97, 34.61], [2.72, 10.97, 32.82], [0.7, 10.97, 31.02], [2.66, 11.07, 29.27], [0.64, 10.98, 27.71], [2.48, 10.8, 25.84], [0.7, 14.86, 38.21], [2.72, 14.86, 36.41], [0.7, 14.86, 34.61], [2.72, 14.86, 32.82], [0.7, 14.86, 31.02], [2.73, 14.78, 29.16], [0.74, 14.82, 27.13], [2.84, 15.43, 25.48]], "largest_force_eV_per_A": 1.373}, "notes_on_the_results": {"warnings": ["Relaxation hadn't settled in the joined cell (1.37 eV/Å)."]}, "run_times": ["structure search with the learned potential PET-MAD and D3 (124 atoms): 108 s on 16 vCPUs (Intel Xeon).", "r²SCAN+rVV10 potentials and edges of a bulk crystal in our DFT code (5 atoms): 5 s on 16 vCPUs (AMD EPYC).", "HSE06 band edges of a bulk crystal in our DFT code (5 atoms): 8 s on 16 vCPUs (AMD EPYC).", "r²SCAN+rVV10 relaxation of a slab in our DFT code, 9 runs (60 to 124 atoms): 101 to 3,884 s each on 16 vCPUs (AMD EPYC, Intel Xeon).", "r²SCAN+rVV10 single point of a slab in our DFT code, 2 runs (124 atoms): 484 to 922 s each on 60 vCPUs (Intel Xeon).", "r²SCAN+rVV10 single point of a slab in our DFT code, 3 runs (60 to 64 atoms): 43 to 185 s each on 16 vCPUs (AMD EPYC)."]}